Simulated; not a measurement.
{"material": "P-3m1 MgAl₂C₂(10-11) on Fm-3m NaI(110)", "family": "junctions of semiconductors and insulators", "design": {"substrate": "NaI", "film": "MgAl2C2", "fit": 1}, "method": "One abrupt interface between two stoichiometric slabs in vacuum, at 0 K, with the film strained to the substrate. Indices are on the axes of each space group's standard setting. Each crystal was relaxed beforehand in r²SCAN+rVV10 in VASP. The learned potential PET-MAD ranked its faces and endings, and with D3 chose the arrangement, and but for magnetic metals and some other magnets set the film's thinning and inner displacements and each slab's far face, which DFT holds as they are. r²SCAN+rVV10 in our DFT code (PAW, 480 eV, dipole correction) relaxed up to 6 Å on each side of the interface, and the same atoms of each slab alone, for up to three pairs of endings. The values are those of the pair with the highest work of separation less the cost of its two cuts, which is the potential's less what the bare slabs gain in DFT. Band edges are those of the unstrained bulk crystals in HSE06, plus any spin–orbit shift from r²SCAN in VASP, lined up by the atoms' potentials in each slab's middle, and followed to the interface along any field there.", "check_against_measurements": {"summary": "The valence offsets were compared with published measurements on 103 pairs, whatever face was measured, and the conduction offsets on 40, many of them derived from measured gaps. They were 0.91 and 0.93 eV off (root mean square). Half of the valence offsets were within 0.38 eV, but 19 missed by over 1 eV, and the worst by 3.9 eV. Sorted afterwards, those with a face that is said to be made neutral by a partly filled plane, or with a warning of a field, did no better than predicting no change, and those with a gap of over 6 eV were about 1.2 eV off. The work and the dipole are unchecked. About a fifth of the library was added after this comparison: most of its magnets, ordered alloys and semimetals, every crystal of over 24 atoms, and those with Pr, Nd or a noble gas.", "properties": {"valence offset": {"bar": "missed, with a mean error in a change of 0.92 eV, against a bar of 0.35 and 1.76 for predicting no change", "least_change_taken_as_resolved": "0.95 eV"}, "conduction offset": {"bar": "missed, with a mean error in a change of 0.70 eV, against a bar of 0.35 and 1.42 for predicting no change", "least_change_taken_as_resolved": "0.95 eV"}}}, "known_limit": "Our DFT code often warns that a k-mesh, which is shifted off Γ, lacks the crystal's symmetry. For 107 bulk crystals with that warning, the HSE06 gaps were within 0.1 eV of VASP's. Its effect on the slabs is untested.", "warnings": ["Nothing tests how far the two crystals would react in time, or whether this interface could be grown. Other faces, endings or oxygen contents can give very different values."], "substrate": {"formula": "NaI", "space_group": "Fm-3m", "lattice_lengths_A": [6.381, 6.381, 6.381], "face": "(110)", "cells_in_the_ending": 1, "outer_planes_before_relaxing": "NaI, NaI at 2.3 Å", "on_the_relaxed_bare_face": "each element's outermost atom lies at a depth of 0.0 Å for I and 0.3 Å for Na", "hse06_gap_eV": 4.47, "r2scan_rvv10_gap_without_spin_orbit_coupling_eV": 4.49, "spin_orbit_coupling_included": true, "bare_ionisation_energy_eV": 6.18, "bare_electron_affinity_eV": 1.71}, "film": {"formula": "MgAl2C2", "space_group": "P-3m1", "lattice_lengths_A": [3.366, 3.366, 5.76], "face": "(10-11)", "cells_in_the_ending": 1, "outer_planes_before_relaxing": "Al, MgC at 0.7 Å, C at 1.0 Å, Al at 1.6 Å", "on_the_relaxed_bare_face": "each element's outermost atom lies at a depth of 0.0 Å for Al, 0.5 Å for C and 0.6 Å for Mg", "note": "The lattice lengths are the unstrained crystal's, and the bare levels the strained film's.", "hse06_gap_eV": 2.53, "r2scan_rvv10_gap_without_spin_orbit_coupling_eV": 2.13, "spin_orbit_coupling_included": false, "bare_ionisation_energy_eV": 4.07, "bare_electron_affinity_eV": 1.54}, "fit": "4 cells of MgAl₂C₂(10-11) on 3 of NaI(110), with [01-1-1] along [1-1-2], in 86.4 Å² and 188 atoms; the film is strained by +4.2% and −4.7% in the plane and +0.7% along its normal", "values": {"valence_offset_eV": 2.13, "conduction_offset_eV": 0.19, "work_of_separation_J_per_m2": 0.41, "shortest_distance_across_A": 2.75, "interface_dipole_eV": 0.02, "alignment": "staggered (type II), with the lower conduction edge in NaI and the higher valence edge in MgAl₂C₂"}, "standard_errors": {}, "definitions": {"valence_offset_eV": "The film's valence edge less the substrate's.", "conduction_offset_eV": "The film's conduction edge less the substrate's.", "work_of_separation_J_per_m2": "The energy to part the interface into two relaxed slabs, with the film still strained.", "shortest_distance_across_A": "The shortest distance between an atom of the substrate and one of the film.", "interface_dipole_eV": "How far joining raises the film's levels against the substrate's, from where a common vacuum level puts them."}, "search": ["the learned potential PET-MAD, with D3's dispersion, relaxed 32 placings, and has a work of separation of 0.47 J/m² for this one", "NaI ends, before relaxing and in one cell of its face, in NaI, NaI at 2.3 Å", "MgAl₂C₂ ends, before relaxing and in one cell of its face, in Al, MgC at 0.7 Å, C at 1.0 Å, Al at 1.6 Å"], "other_endings": [], "bonding": "shortest distance across 2.75 Å (Al–I, the film's atom first); contacts within 1.17 times their covalent radii and 0.7 Å of both atoms' shortest: Al–I 3.5 per nm² at 2.75–2.85 Å, Mg–Na 3.5 per nm² at 3.28–3.34 Å", "structure": {"cell_A": [[4.512, 6.381, 0.0], [-9.024, 6.381, 0.0], [0.0, 0.0, 50.4]], "symbols": "Na I Na I Na I Na I Na I Na I Na I Na I Na I Na I Na I Na I Na I Na I Na I Na I Na I Na I Na I Na I Na I Na I Na I Na I Al C Mg C Al Al C Mg C Al Al C Mg C Al Al C Mg C Al Al C Mg C Al Al C Mg C Al Al C Mg C Al Al C Mg C Al Al C Mg C Al Al C Mg C Al Al C Mg C Al Al C Mg C Al Al C Mg C Al Al C Mg C Al Al C Mg C Al Al C Mg C Al Al C Mg C Al Al C Mg C Al Al C Mg C Al Al C Mg C Al Al C Mg C Al Al C Mg C Al Al C Mg C Al Al C Mg C Al Al C Mg C Al Al C Mg C Al Al C Mg C Al Al C Mg C Al", "substrate_atoms": 48, "positions_from_the_learned_potential_A": [[-2.26, 9.58, 7.78], [-2.25, 6.38, 7.52], [-4.51, 6.38, 9.71], [-4.51, 9.57, 9.84], [-2.26, 9.57, 12.06], [-2.26, 6.38, 12.06], [-4.51, 6.38, 14.32], [-4.51, 9.57, 14.32], [-2.26, 9.57, 16.58], [-2.26, 6.38, 16.58], [-4.52, 6.39, 18.82], [-4.48, 9.56, 18.82], [-2.24, 9.61, 20.99], [-2.22, 6.5, 21.3], [-4.3, 6.27, 23.71], [-4.85, 9.62, 23.08], [2.25, 3.2, 7.78], [-6.77, 6.38, 7.52], [-9.02, 6.38, 9.71], [-0.0, 3.19, 9.84], [2.26, 3.19, 12.06], [-6.77, 6.38, 12.06], [0.0, 0.0, 14.32], [-0.0, 3.19, 14.32], [2.26, 3.19, 16.58], [-6.77, 6.38, 16.58], [-4.51, 12.74, 18.8], [0.0, 3.19, 18.73], [2.21, 3.17, 20.78], [-6.72, 6.33, 21.27], [4.39, 6.34, 23.28], [0.01, 3.16, 22.99], [-2.26, 3.2, 7.78], [2.26, 6.38, 7.52], [0.0, 6.38, 9.71], [-4.51, 3.19, 9.84], [-2.26, 3.19, 12.06], [2.26, 6.38, 12.06], [-0.0, 6.38, 14.32], [0.0, 9.57, 14.32], [-2.26, 3.19, 16.58], [2.26, 6.38, 16.58], [-0.01, 6.42, 18.78], [-4.53, 3.22, 18.81], [-2.2, 3.25, 20.78], [2.19, 6.4, 21.1], [-0.03, 6.26, 23.62], [-4.16, 3.2, 23.06], [0.18, 3.19, 42.88], [-1.52, 4.08, 42.43], [-0.11, 5.99, 42.31], [0.2, 1.34, 42.06], [-1.5, 2.1, 41.36], [-1.67, 4.55, 40.46], [0.0, 5.38, 39.77], [-1.96, 7.2, 39.58], [-1.62, 2.61, 39.42], [0.05, 3.46, 38.79], [-0.13, 5.84, 37.81], [-1.84, 6.68, 37.14], [-1.52, 2.11, 36.99], [-0.06, 3.91, 36.84], [-1.77, 4.75, 36.17], [-1.94, 7.14, 35.19], [-1.39, 1.6, 34.52], [0.06, 3.41, 34.37], [-1.87, 5.21, 34.22], [-0.2, 6.05, 33.55], [-1.49, 2.06, 32.57], [0.19, 2.9, 31.9], [-1.75, 4.71, 31.75], [-0.29, 6.52, 31.6], [0.24, 0.97, 30.92], [0.05, 3.36, 29.95], [-1.65, 4.22, 29.26], [-0.16, 5.96, 29.12], [0.09, 1.44, 28.97], [-1.62, 2.3, 28.29], [-1.72, 4.67, 27.22], [-0.02, 5.43, 26.51], [0.16, 0.86, 26.59], [-1.72, 2.7, 26.33], [-0.01, 3.51, 25.68], [-3.2, 3.19, 42.88], [-4.9, 4.08, 42.43], [-3.5, 5.99, 42.31], [1.33, 7.72, 42.06], [-0.37, 8.48, 41.36], [-5.05, 4.55, 40.46], [-3.38, 5.38, 39.77], [-5.34, 7.2, 39.58], [-0.49, 8.99, 39.42], [-3.33, 3.46, 38.79], [-3.51, 5.84, 37.81], [-5.22, 6.68, 37.14], [-0.39, 8.49, 36.99], [-3.45, 3.91, 36.84], [-5.16, 4.75, 36.17], [-5.32, 7.14, 35.19], [-0.26, 7.98, 34.52], [-3.32, 3.41, 34.37], [-5.25, 5.21, 34.22], [-3.58, 6.05, 33.55], [-0.36, 8.44, 32.57], [-3.2, 2.9, 31.9], [-5.13, 4.71, 31.75], [-3.68, 6.52, 31.6], [1.37, 7.35, 30.93], [-3.31, 3.35, 29.95], [-5.01, 4.21, 29.31], [-3.5, 5.95, 29.15], [1.24, 7.8, 28.97], [-0.48, 8.64, 28.32], [-5.08, 4.68, 27.32], [-3.43, 5.44, 26.53], [1.32, 7.24, 26.56], [-0.59, 9.07, 26.39], [-3.44, 3.53, 25.7], [-2.08, 9.57, 42.88], [-3.78, 10.46, 42.43], [-6.88, 5.99, 42.31], [-2.06, 7.72, 42.06], [-3.76, 8.48, 41.36], [-3.92, 10.93, 40.46], [-6.77, 5.38, 39.77], [0.3, 0.82, 39.58], [-3.88, 8.99, 39.42], [-2.2, 9.84, 38.79], [-6.9, 5.84, 37.81], [-8.61, 6.68, 37.14], [-3.77, 8.49, 36.99], [-2.32, 10.29, 36.84], [-4.03, 11.13, 36.17], [0.32, 0.76, 35.19], [-3.65, 7.98, 34.52], [-2.2, 9.79, 34.37], [-4.13, 11.6, 34.22], [-6.97, 6.05, 33.55], [-3.74, 8.44, 32.57], [-2.07, 9.28, 31.9], [-4.0, 11.09, 31.75], [-7.06, 6.52, 31.6], [-2.01, 7.35, 30.94], [-2.18, 9.74, 29.96], [-3.9, 10.58, 29.33], [-6.93, 5.97, 29.15], [-2.15, 7.8, 28.99], [-3.86, 8.64, 28.35], [-4.02, 11.04, 27.35], [-6.82, 5.42, 26.68], [-2.16, 7.28, 26.54], [-3.96, 9.06, 26.41], [-2.29, 9.95, 25.88], [-5.46, 9.57, 42.88], [1.86, 4.08, 42.43], [3.27, 5.99, 42.31], [-5.44, 7.72, 42.06], [-7.14, 8.48, 41.36], [1.72, 4.55, 40.46], [3.39, 5.38, 39.77], [1.43, 7.2, 39.58], [1.76, 2.61, 39.42], [-5.59, 9.84, 38.79], [3.25, 5.84, 37.81], [1.54, 6.68, 37.14], [-7.16, 8.49, 36.99], [-5.7, 10.29, 36.84], [1.61, 4.75, 36.17], [1.45, 7.14, 35.19], [-7.03, 7.98, 34.52], [-5.58, 9.79, 34.37], [1.51, 5.21, 34.22], [3.19, 6.05, 33.55], [-7.13, 8.44, 32.57], [-5.45, 9.28, 31.9], [1.64, 4.71, 31.75], [3.09, 6.52, 31.6], [-5.39, 7.35, 30.93], [-5.59, 9.75, 29.96], [1.73, 4.21, 29.28], [3.17, 6.0, 29.13], [-5.55, 7.82, 28.99], [-7.26, 8.67, 28.32], [1.66, 4.65, 27.25], [3.35, 5.43, 26.59], [-5.58, 7.3, 26.62], [1.71, 2.68, 26.35], [-5.63, 9.94, 25.71]], "relaxed_positions_A": [[-2.26, 9.58, 7.78], [-2.25, 6.38, 7.52], [-4.51, 6.38, 9.71], [-4.51, 9.57, 9.84], [-2.26, 9.57, 12.06], [-2.26, 6.38, 12.06], [-4.51, 6.38, 14.32], [-4.51, 9.57, 14.32], [-2.26, 9.57, 16.58], [-2.26, 6.38, 16.58], [-4.52, 6.38, 18.91], [-4.48, 9.55, 18.78], [-2.25, 9.6, 21.04], [-2.23, 6.45, 21.27], [-4.26, 6.22, 23.84], [-4.75, 9.54, 23.06], [2.25, 3.2, 7.78], [-6.77, 6.38, 7.52], [-9.02, 6.38, 9.71], [-0.0, 3.19, 9.84], [2.26, 3.19, 12.06], [-6.77, 6.38, 12.06], [0.0, 0.0, 14.32], [0.0, 3.19, 14.32], [2.26, 3.19, 16.58], [-6.77, 6.38, 16.58], [-4.5, 12.74, 18.89], [-0.0, 3.19, 18.73], [2.22, 3.18, 20.84], [-6.77, 6.34, 21.23], [4.38, 6.25, 23.44], [0.01, 3.13, 23.0], [-2.26, 3.2, 7.78], [2.26, 6.38, 7.52], [0.0, 6.38, 9.71], [-4.51, 3.19, 9.84], [-2.26, 3.19, 12.06], [2.26, 6.38, 12.06], [0.0, 6.38, 14.32], [0.0, 9.57, 14.32], [-2.26, 3.19, 16.58], [2.26, 6.38, 16.58], [-0.02, 6.41, 18.87], [-4.53, 3.21, 18.78], [-2.21, 3.22, 20.84], [2.21, 6.38, 21.13], [-0.08, 6.24, 23.73], [-4.26, 3.17, 23.04], [0.18, 3.2, 42.9], [-1.52, 4.09, 42.46], [-0.11, 6.0, 42.34], [0.2, 1.35, 42.09], [-1.5, 2.11, 41.38], [-1.67, 4.56, 40.49], [0.0, 5.39, 39.8], [-1.96, 7.21, 39.61], [-1.62, 2.62, 39.45], [0.05, 3.47, 38.81], [-0.13, 5.85, 37.84], [-1.84, 6.69, 37.17], [-1.52, 2.12, 37.02], [-0.06, 3.92, 36.86], [-1.78, 4.76, 36.19], [-1.94, 7.15, 35.22], [-1.39, 1.61, 34.55], [0.06, 3.42, 34.4], [-1.87, 5.22, 34.24], [-0.2, 6.06, 33.57], [-1.49, 2.07, 32.6], [0.18, 2.91, 31.93], [-1.75, 4.72, 31.78], [-0.29, 6.53, 31.62], [0.24, 0.98, 30.94], [0.05, 3.38, 29.97], [-1.65, 4.22, 29.27], [-0.17, 5.98, 29.14], [0.09, 1.45, 28.99], [-1.62, 2.31, 28.31], [-1.72, 4.68, 27.24], [-0.02, 5.42, 26.53], [0.16, 0.86, 26.62], [-1.71, 2.7, 26.34], [-0.0, 3.52, 25.73], [-3.2, 3.2, 42.9], [-4.91, 4.09, 42.46], [-3.5, 6.0, 42.34], [1.32, 7.73, 42.09], [-0.38, 8.49, 41.38], [-5.05, 4.56, 40.49], [-3.38, 5.39, 39.8], [-5.34, 7.21, 39.61], [-0.5, 9.0, 39.45], [-3.33, 3.47, 38.81], [-3.52, 5.85, 37.84], [-5.23, 6.69, 37.17], [-0.39, 8.5, 37.02], [-3.45, 3.92, 36.86], [-5.16, 4.76, 36.19], [-5.32, 7.15, 35.22], [-0.27, 7.99, 34.55], [-3.33, 3.42, 34.4], [-5.26, 5.22, 34.24], [-3.58, 6.06, 33.57], [-0.36, 8.45, 32.6], [-3.2, 2.91, 31.93], [-5.13, 4.72, 31.78], [-3.68, 6.53, 31.62], [1.37, 7.36, 30.95], [-3.32, 3.36, 29.97], [-5.01, 4.22, 29.32], [-3.51, 5.96, 29.18], [1.24, 7.81, 28.99], [-0.48, 8.66, 28.33], [-5.08, 4.69, 27.33], [-3.42, 5.44, 26.53], [1.32, 7.23, 26.57], [-0.59, 9.08, 26.4], [-3.43, 3.53, 25.74], [-2.08, 9.58, 42.9], [-3.78, 10.47, 42.46], [-6.88, 6.0, 42.34], [-2.06, 7.73, 42.09], [-3.76, 8.49, 41.38], [-3.92, 10.94, 40.49], [-6.77, 5.39, 39.8], [0.3, 0.83, 39.61], [-3.88, 9.0, 39.45], [-2.21, 9.85, 38.81], [-6.9, 5.85, 37.84], [-8.61, 6.69, 37.17], [-3.78, 8.5, 37.02], [-2.32, 10.3, 36.86], [-4.03, 11.14, 36.19], [0.32, 0.77, 35.22], [-3.65, 7.99, 34.55], [-2.2, 9.8, 34.4], [-4.13, 11.61, 34.24], [-6.97, 6.06, 33.57], [-3.75, 8.45, 32.6], [-2.07, 9.29, 31.93], [-4.01, 11.1, 31.78], [-7.06, 6.53, 31.62], [-2.01, 7.36, 30.96], [-2.19, 9.75, 29.98], [-3.9, 10.59, 29.34], [-6.92, 5.98, 29.16], [-2.15, 7.81, 29.01], [-3.87, 8.65, 28.37], [-4.01, 11.05, 27.37], [-6.82, 5.44, 26.69], [-2.17, 7.29, 26.57], [-3.95, 9.07, 26.42], [-2.28, 9.96, 25.89], [-5.46, 9.58, 42.9], [1.86, 4.09, 42.46], [3.27, 6.0, 42.34], [-5.44, 7.73, 42.09], [-7.14, 8.49, 41.38], [1.72, 4.56, 40.49], [3.38, 5.39, 39.8], [1.43, 7.21, 39.61], [1.76, 2.62, 39.45], [-5.59, 9.85, 38.81], [3.25, 5.85, 37.84], [1.54, 6.69, 37.17], [-7.16, 8.5, 37.02], [-5.7, 10.3, 36.86], [1.61, 4.76, 36.19], [1.45, 7.15, 35.22], [-7.03, 7.99, 34.55], [-5.58, 9.8, 34.4], [1.51, 5.22, 34.24], [3.18, 6.06, 33.57], [-7.13, 8.45, 32.6], [-5.46, 9.29, 31.93], [1.63, 4.72, 31.78], [3.09, 6.53, 31.62], [-5.4, 7.36, 30.95], [-5.58, 9.76, 29.98], [1.73, 4.22, 29.29], [3.18, 6.01, 29.16], [-5.55, 7.83, 29.01], [-7.26, 8.68, 28.34], [1.67, 4.65, 27.28], [3.36, 5.44, 26.6], [-5.59, 7.3, 26.63], [1.71, 2.68, 26.36], [-5.62, 9.94, 25.75]], "largest_force_eV_per_A": 0.059}, "run_times": ["structure search with the learned potential PET-MAD and D3 (188 atoms): 392 s on 16 vCPUs (AMD EPYC).", "r²SCAN+rVV10 potentials and edges of a bulk crystal in our DFT code, 2 runs (2 to 5 atoms): 4 to 7 s each on 16 vCPUs (AMD EPYC, Intel Xeon).", "HSE06 band edges of a bulk crystal in our DFT code, 2 runs (2 to 5 atoms): 5 to 6 s each on 16 vCPUs (AMD EPYC).", "r²SCAN+rVV10 relaxation of a slab in our DFT code, 3 runs (48 to 188 atoms): 16 to 397 s each on 16 vCPUs (AMD EPYC, Intel Xeon).", "r²SCAN+rVV10 single point of a slab in our DFT code, 3 runs (48 to 188 atoms): 18 to 345 s each on 16 vCPUs (AMD EPYC, Intel Xeon)."]}